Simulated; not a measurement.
{"series": "Adsorption of Ru(chd)(CO)3 on TiN(111)", "what_changes": "how the surface is ended", "about": "These values are gathered from the members' own records, and the series may have further members that aren't given here. A pair of members is compared in the methods that have both. The methods disagree on it if two put it in opposite orders, each by more than any stated margin, and it's otherwise too close to tell if one is within that margin. Signs are counted likewise. A percentage is null where the mean size is within the margin. Agreement between methods doesn't show that they're right.", "quantities": [{"quantity": "adsorption energy, in eV", "methods_and_checks": ["Plane-wave PAW DFT, with one adsorbate in a periodic slab's cell. A learned potential proposed the poses, r²SCAN+rVV10 relaxed the best, and the other functionals took its lowest structure, which they relaxed again on metals and left as it was elsewhere, so another form may be lower in them. Each value is for the lowest structure found in which the adsorbate stays whole, counted from the clean slab and the free adsorbate, and is negative for binding. A member that reacted in every start, or in effect in its lowest structure, is missing. Reactions weren't searched for and no barrier was calculated, so a member with no remark on a lower product may be only metastable too. Members can also differ in their cell, as each one's coverage shows, and unlike surfaces in their slab's thickness and in how fully they're ended."], "members": [{"member": "TiN(111), with a full layer of NH in the places of the next N", "note": "1.1 per nm²; no bond to the surface; its class is unchecked against measurements", "r²SCAN+rVV10": -0.67, "rev-vdW-DF2": -0.55, "vdW-DF2": -0.57}, {"member": "TiN(111), with a full layer of O in the places of the next N", "note": "1.1 per nm²; no bond to the surface; its class is unchecked against measurements", "r²SCAN+rVV10": -0.63, "rev-vdW-DF2": -0.51, "vdW-DF2": -0.57}, {"member": "TiN(111), with a full layer of O in the places of the next N, and H on one O in three", "note": "1.1 per nm²; hydrogen-bonded; its class is unchecked against measurements", "r²SCAN+rVV10": -0.9, "rev-vdW-DF2": -0.74, "vdW-DF2": -0.72}], "agreement": {"margin": 0.05, "all methods": {"on_each_member's_sign": {"agree": 3, "disagree": 0}, "on_each_pair's_order": {"agree": 2, "disagree": 0, "too_close_to_tell": 1}}, "rev-vdW-DF2 against r²SCAN+rVV10": {"on_each_member's_sign": {"agree": 3, "disagree": 0}, "on_each_pair's_order": {"agree": 2, "disagree": 0, "too_close_to_tell": 1}, "mean_difference": 0.133, "mean_absolute_difference_as_percent_of_the_mean_size": 18.2, "mean_absolute_difference_in_changes_between_members_as_percent_of_their_mean_size": 14.8}, "vdW-DF2 against r²SCAN+rVV10": {"on_each_member's_sign": {"agree": 3, "disagree": 0}, "on_each_pair's_order": {"agree": 2, "disagree": 0, "too_close_to_tell": 1}, "mean_difference": 0.113, "mean_absolute_difference_as_percent_of_the_mean_size": 15.5, "mean_absolute_difference_in_changes_between_members_as_percent_of_their_mean_size": 44.4}}}]}